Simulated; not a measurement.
{"series": "Pairs of C on a site of Si with a defect on a site of Si in 3C-SiC, at the charge 0", "what_changes": "the partner", "about": "These values are gathered from the members' own records, and the series may have further members that aren't given here. A pair of members is compared in the methods that have both. The methods disagree on it if two put it in opposite orders, each by more than any stated margin, and it's otherwise too close to tell if one is within that margin. Signs are counted likewise. A percentage is null where the mean size is within the margin. Agreement between methods doesn't show that they're right.", "quantities": [{"quantity": "the relaxation volume, in Å³", "methods_and_checks": ["Plane-wave PAW DFT, from supercells' stresses, with each method on its own lattice. Against measurements, and as a share of their mean size, HSE06 missed the volumes of 12 dopants in Si, Ge, GaAs and diamond by 20% on average, the pressure shifts of 16 levels in Si, Ge, GaAs and InP by 19%, and the traceless dipoles of 6 defects in Si and diamond by 26%, with every clear sign right. Most of those levels' shifts are largely the band's own. No other host was checked, and so no oxide or nitride."], "members": [{"member": "Al on a site of Si", "HSE06": -6.2, "DD-r²SCAN": -5.9, "r²SCAN": -6.1}, {"member": "B on a site of Si", "HSE06": -13.6, "DD-r²SCAN": -13.2, "r²SCAN": -13.4}, {"member": "C on a site of Si", "note": "In the search this pair lay above its separated parts at every Fermi level, so it isn't bound, and would last only while they can't move.", "HSE06": -19.8, "DD-r²SCAN": -19.2, "r²SCAN": -19.1}, {"member": "a vacancy of Si", "HSE06": -6.7, "DD-r²SCAN": -6.4, "r²SCAN": -6.6}], "agreement": {"margin": 0.7, "all methods": {"on_each_member's_sign": {"agree": 4, "disagree": 0}, "on_each_pair's_order": {"agree": 5, "disagree": 0, "too_close_to_tell": 1}}, "DD-r²SCAN against HSE06": {"on_each_member's_sign": {"agree": 4, "disagree": 0}, "on_each_pair's_order": {"agree": 5, "disagree": 0, "too_close_to_tell": 1}, "mean_difference": 0.4, "mean_absolute_difference_as_percent_of_the_mean_size": 3.5, "mean_absolute_difference_in_changes_between_members_as_percent_of_their_mean_size": 2.1}, "r²SCAN against HSE06": {"on_each_member's_sign": {"agree": 4, "disagree": 0}, "on_each_pair's_order": {"agree": 5, "disagree": 0, "too_close_to_tell": 1}, "mean_difference": 0.275, "mean_absolute_difference_as_percent_of_the_mean_size": 2.4, "mean_absolute_difference_in_changes_between_members_as_percent_of_their_mean_size": 4.0}}}]}